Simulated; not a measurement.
{"property": "nucleation of a metal on a surface: a small cluster, flat against heaped", "metal": "Re", "atoms": 2, "substrate": "Cu(100)", "series": ["Re clusters on Cu(100), by the number of atoms", "Clusters of 2 atoms on Cu(100), by the metal", "Clusters of 2 Re atoms, by the substrate"], "slab": "The slab was cut from the bulk crystal, and its lowest 32 atoms are held. Its cell has 80 atoms.", "method": "Plane-wave PAW DFT, with a dipole correction, a 3×3 k-mesh and 0.15 eV of Gaussian smearing, from which the energies are extrapolated to none. r²SCAN+rVV10 (cutoff 450 eV) chose the structures. RPBE (420 eV) and PBEsol (420 eV) relaxed those again wherever they give a value, with no wider search. Each of these has its own lattice constant. In the DFT code each final energy had a search for lower electronic states with collinear spins, which doesn't try every magnetic order. There is no spin–orbit, zero-point or thermal term, and no vibrations were calculated. The free atom is in each method's lowest state, which needn't be the real atom's.", "search": "The learned potentials PET-MAD-S v1.6.0 and PET-OMat-S v1.0.0 (with D3) relaxed 200 random, grown and altered starts, and any that split or came within 4.3 Å of its periodic image was dropped. r²SCAN+rVV10 at 450 eV on a 2×2 k-mesh shifted off Γ began to relax 2 of their low structures, and went on with 1, of which 1 had the full settings. A potential also chose some of the relaxations' steps, but every structure here ends on DFT's own forces (at most 0.06 eV/Å, or 0.08 in the other relaxed methods).", "definitions": "A cluster is heaped if an atom sits on top of others, or stands over 1.2 Å above one and clearly further from the slab, so an upright one counts. Any other is called flat, and can be tilted, puckered or even three-dimensional. Either may be a saddle. One under which a bond of the slab has parted counts apart, as reacted. Reactions, alloying and defects weren't searched for. But for their difference, the energies are of the lower of flat and heaped, and a positive binding is a gain.", "known_errors": "This method missed our own marks against measurements. In r²SCAN+rVV10, dimers' binding on metals had a median error of 47% (0.09 eV; always guessing the measured median gives 34%), too strong in 6 of 14, with the right sign in 10 of 11 changes over 0.1 eV. Lone atoms' binding, nearly all on metals, had a median error of 26% (0.53 eV; always guessing the measured median gives 15%), too strong in 21 of 26, with the right sign in 48 of 62 changes over 0.1 eV. Whether the flat cluster of six is the lower gave the observed wetting in 50 of 59 pairs, and wrongly said 'wets' in 9 and 'does not wet' in 0, while guessing that metals alone are wetted gets 50. No nitride, silica or passivated face was among these. A search of twice the effort from another seed, on 25 random pairs of this sort, ended over 0.1 eV lower for 8 of 129 structures and as much higher for 1 (by at most 1.2 eV, or 11% of that one's binding against free atoms). It found 6 forms that the first hadn't, and missed 3. With a denser mesh (and a metal one layer thicker) or a wider sheet, the binding per atom of 12 clusters of four against free atoms moved by at most 0.09 eV (2%). Heaped less flat moved by at most 0.11 eV (10% of its mean size), but for one case whose new search missed the lowest heap, by 2.0 eV.", "energies_eV": {"binding per atom, against lone adatoms": {"r²SCAN+rVV10": 1.25, "RPBE": 1.35, "PBEsol": 1.58}, "binding of the last atom, against a lone adatom": {"r²SCAN+rVV10": 2.5, "RPBE": 2.7, "PBEsol": 3.16}, "energy per atom over the bulk metal": {"r²SCAN+rVV10": 3.15, "RPBE": 3.01, "PBEsol": 3.25}, "binding per atom, against free atoms": {"r²SCAN+rVV10": 4.81, "RPBE": 4.03, "PBEsol": 5.53}}, "agreement_on_the_sign": {"binding per atom, against lone adatoms": "all 3 methods agree"}, "forms_not_found": {"heaped": "The potentials' search gave no heaped structure, so DFT tried none."}, "structures_in_r²SCAN+rVV10": {"surface_cell_ang": [[10.07, 0.0], [0.0, 10.07]], "flat": {"shape": "a line", "raised_atoms": 0, "distances_between_neighbours_ang": [2.21], "each_atom's_nearest_in_the_slab_ang": ["Cu 2.50, Cu 2.50, Cu 2.56, Cu 2.56", "Cu 2.50, Cu 2.50, Cu 2.56, Cu 2.56"], "heights_over_the_clean_slab's_highest_atom_but_H_ang": [1.74, 1.74], "largest_move_of_a_slab_atom_but_H_ang": 0.19, "bader_charge_e": 0.1, "atoms'_Hirshfeld_moments_muB": [1.6, -1.6], "moment_of_the_cell_muB": 0.0, "work_function_eV": 4.43, "binding_within_the_cluster_lifted_off_and_frozen_eV": 2.85, "binding_of_that_frozen_cluster_to_the_slab_eV": 6.78, "distance_to_its_periodic_image_ang": 7.9, "atoms_from_its_middle_ang": ["Re 0.00 1.10 0.00", "Re 0.00 -1.10 0.00"], "nearest_slab_atoms_ang": ["Cu -1.45 0.00 -1.71", "Cu 1.45 0.00 -1.71", "Cu -1.28 2.53 -1.69", "Cu -1.28 -2.53 -1.69", "Cu 1.28 -2.53 -1.69", "Cu 1.28 2.53 -1.69"]}}, "lone_adatom": {"binding_against_the_free_atom_eV": {"r²SCAN+rVV10": 3.56, "RPBE": 2.68, "PBEsol": 3.95}, "in_r²SCAN+rVV10": {"each_atom's_nearest_in_the_slab_ang": ["Cu 2.48, Cu 2.49, Cu 2.49, Cu 2.49"], "heights_over_the_clean_slab's_highest_atom_but_H_ang": [1.73], "largest_move_of_a_slab_atom_but_H_ang": 0.07, "bader_charge_e": 0.06, "atoms'_Hirshfeld_moments_muB": [3.6], "moment_of_the_cell_muB": 4.1, "work_function_eV": 4.42}}, "free_atom's_unpaired_electrons": {"r²SCAN+rVV10": 5.0, "RPBE": 5.0, "PBEsol": 5.0}, "bulk_metal_cohesive_energy_eV": {"r²SCAN+rVV10": 7.96, "RPBE": 7.04, "PBEsol": 8.79}, "clean_slab_in_r²SCAN+rVV10": {"work_function_eV": 4.6}, "run_times": ["search for a cluster's structures on the learned potential PET-MAD-S v1.6.0, 2 runs (81 to 82 atoms): 124 to 277 s each on 8 vCPUs (AMD EPYC, Intel Xeon).", "search for a cluster's structures on the learned potential PET-OMat-S v1.0.0, 2 runs (81 to 82 atoms): 62 to 240 s each on 8 vCPUs (AMD EPYC, Intel Xeon).", "r²SCAN+rVV10 points of a first look at a cluster (first steps chosen on PET-MAD-S v1.6.0, corrected to them), in the DFT code, 2 runs (81 to 82 atoms): 21 to 22 s each on one H100.", "r²SCAN+rVV10 points of a first look at a cluster (first steps chosen on PET-OMat-S v1.0.0, corrected to them), in the DFT code, 2 runs (81 to 82 atoms): 19 to 21 s each on one H100.", "r²SCAN+rVV10 points that relax a cluster, with the search for lower states (first steps chosen on PET-MAD-S v1.6.0, corrected to them), in the DFT code (82 atoms): 121 s on one H100.", "RPBE points that relax a cluster, with the search for lower states (first steps chosen on PET-MAD-S v1.6.0, corrected to them), in the DFT code (82 atoms): 36 s on one H100.", "PBEsol points that relax a cluster, with the search for lower states (first steps chosen on PET-MAD-S v1.6.0, corrected to them), in the DFT code (82 atoms): 35 s on one H100.", "r²SCAN+rVV10 single points of a cluster lifted off its slab, with the search for lower states, in the DFT code (2 atoms): 12 s on one H100.", "r²SCAN+rVV10 relaxation of a bulk metal in the DFT code, 2 runs (1 to 2 atoms): 8 to 15 s each on 8 vCPUs (AMD EPYC).", "r²SCAN+rVV10 relaxation of a clean slab (80 atoms): 418 s on 16 vCPUs (AMD EPYC).", "test of whether clusters break a slab's bonds, on the learned potential PET-MAD-S v1.6.0 (84 atoms): 195 s on 4 vCPUs (AMD EPYC).", "test of whether clusters break a slab's bonds, on the learned potential PET-OMat-S v1.0.0 (84 atoms): 121 s on 4 vCPUs (AMD EPYC).", "r²SCAN+rVV10 points that relax a cluster, with the search for lower states (first steps chosen on PET-OMat-S v1.0.0, corrected to them), in the DFT code (81 atoms): 35 s on one H100.", "RPBE relaxation of a bulk metal in the DFT code, 2 runs (1 to 2 atoms): 6 to 8 s each on 8 vCPUs (AMD EPYC).", "RPBE relaxation of a clean slab, 2 runs (80 atoms): 22 to 231 s each on 16 vCPUs (AMD EPYC).", "RPBE points that relax a cluster, with the search for lower states (first steps chosen on PET-OMat-S v1.0.0, corrected to them), in the DFT code (81 atoms): 31 s on one H100.", "PBEsol relaxation of a bulk metal in the DFT code, 2 runs (1 to 2 atoms): 7 to 9 s each on 8 vCPUs (AMD EPYC).", "PBEsol relaxation of a clean slab, 2 runs (80 atoms): 21 to 212 s each on 16 vCPUs (AMD EPYC).", "PBEsol points that relax a cluster, with the search for lower states (first steps chosen on PET-OMat-S v1.0.0, corrected to them), in the DFT code (81 atoms): 32 s on one H100.", "r²SCAN+rVV10 single point of a clean slab, with the search for lower states, in the DFT code (80 atoms): 384 s on 16 vCPUs (AMD EPYC).", "r²SCAN+rVV10 states of a free atom in the DFT code (1 atoms): 34 s on 8 vCPUs (AMD EPYC).", "RPBE single point of a clean slab, with the search for lower states, in the DFT code (80 atoms): 235 s on 16 vCPUs (AMD EPYC).", "RPBE states of a free atom in the DFT code (1 atoms): 10 s on 8 vCPUs (AMD EPYC).", "PBEsol single point of a clean slab, with the search for lower states, in the DFT code (80 atoms): 212 s on 16 vCPUs (AMD EPYC).", "PBEsol states of a free atom in the DFT code (1 atoms): 11 s on 8 vCPUs (AMD EPYC)."]}